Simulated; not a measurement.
{"material": "amorphous Si₅₆Al₄₄ oxynitride with 39% N", "family": "silicate, aluminate and oxynitride glasses", "design": {"Al": 44, "Mg": 0, "Sr": 0, "La": 0, "Y": 0, "Sc": 0, "Ta": 0, "Ti": 0, "nitrogen": 39}, "nominal_atomic_percent": {"Si": 22.49, "Al": 17.67, "O": 36.5, "N": 23.33}, "method": "One small cell of this glass, which a learned potential quenched from the melt. r²SCAN in the DFT code relaxed the atoms without spin, in a cell whose volume the potential had set, and HSE06 was run on the result. A gap lies between a cell's highest filled and lowest empty levels at Γ, so tail and defect states count. The formation energy is from the elements' crystals and O₂ and N₂ molecules, with no correction. The quench is many orders of magnitude faster than any real melt's, and the glass has no hydrogen or pores, so a deposited film may be denser or lighter. This composition may crystallise, unmix or lose nitrogen when it is really melted.", "check_against_measurements": "None of these values has been checked against measurements.", "atoms_in_the_cell": {"Al": 15, "N": 19, "O": 30, "Si": 18}, "shows_crystalline_order": false, "formation_energy_ev_per_atom": -2.208, "r2scan_gap_ev": 3.469, "hse06_gap_ev": 4.375, "relaxation": {"converged": true, "steps": 5, "energy_change_ev": -0.108, "largest_force_left_ev_per_angstrom": 0.025}, "structure_from_the_learned_potential": {"cubic_cell_side_angstrom": 9.947, "positions_angstrom": {"Al": [[7.608, 7.764, 6.232], [9.504, 9.817, 2.493], [9.532, 6.992, 1.515], [7.14, 4.855, 0.97], [7.514, 4.809, 4.898], [4.345, 4.766, 9.761], [7.363, 7.129, 3.179], [2.233, 6.449, 2.82], [0.491, 1.834, 4.627], [9.938, 6.474, 4.798], [4.65, 4.911, 6.008], [5.497, 2.562, 4.086], [8.112, 2.485, 2.599], [6.778, 1.612, 9.746], [7.008, 9.341, 1.348]], "N": [[9.231, 4.975, 5.546], [3.352, 6.204, 6.304], [1.384, 7.324, 1.437], [2.098, 8.739, 6.694], [7.794, 3.066, 0.776], [8.628, 3.953, 8.171], [0.666, 9.843, 0.963], [4.189, 4.581, 1.622], [4.017, 6.653, 3.258], [4.114, 8.741, 4.798], [6.624, 5.522, 2.587], [6.184, 2.438, 8.213], [2.972, 1.44, 7.665], [5.964, 7.966, 0.21], [6.183, 5.167, 9.228], [3.658, 8.968, 1.817], [3.123, 9.109, 9.396], [4.126, 2.891, 9.776], [3.95, 3.589, 6.99]], "O": [[1.663, 7.146, 4.482], [1.47, 4.898, 2.951], [7.153, 6.645, 4.913], [9.867, 2.776, 3.038], [7.221, 3.159, 3.996], [9.431, 7.827, 6.019], [8.209, 6.289, 0.385], [1.403, 4.059, 7.183], [5.237, 1.297, 5.212], [0.955, 6.577, 7.699], [8.439, 8.373, 1.972], [3.034, 5.535, 8.962], [7.422, 7.218, 7.853], [0.335, 3.994, 0.694], [2.087, 2.409, 5.114], [9.148, 6.506, 3.213], [4.904, 2.173, 2.512], [9.593, 2.358, 6.077], [8.025, 0.25, 9.816], [4.663, 9.484, 7.256], [4.878, 4.317, 4.319], [5.633, 0.449, 0.551], [7.918, 0.766, 2.39], [6.758, 9.173, 5.782], [9.885, 1.832, 9.15], [9.939, 9.133, 8.336], [6.118, 8.493, 2.876], [2.313, 2.597, 1.91], [6.45, 4.607, 6.459], [0.243, 0.253, 4.004]], "Si": [[5.25, 9.711, 5.725], [3.878, 2.898, 1.495], [4.959, 5.317, 2.899], [0.601, 8.12, 7.232], [3.11, 9.679, 7.764], [9.213, 3.232, 9.647], [2.907, 7.706, 5.53], [2.526, 2.736, 6.615], [2.296, 5.632, 7.558], [4.622, 9.037, 0.353], [6.872, 4.012, 7.984], [9.632, 3.849, 6.708], [4.476, 8.282, 3.17], [1.072, 3.602, 2.125], [2.099, 8.808, 0.93], [9.673, 0.26, 9.54], [4.41, 2.431, 8.197], [6.874, 6.843, 9.295]]}}, "structure_relaxed_by_dft": {"cubic_cell_side_angstrom": 9.947, "positions_angstrom": {"Al": [[7.605, 7.78, 6.248], [9.511, 9.834, 2.486], [9.548, 6.992, 1.504], [7.114, 4.857, 0.964], [7.506, 4.822, 4.872], [4.315, 4.744, 9.777], [7.359, 7.139, 3.175], [2.251, 6.413, 2.783], [0.515, 1.793, 4.648], [9.944, 6.461, 4.788], [4.641, 4.921, 6.017], [5.485, 2.554, 4.107], [8.111, 2.483, 2.601], [6.763, 1.62, 9.736], [7.013, 9.342, 1.344]], "N": [[9.233, 4.954, 5.515], [3.378, 6.233, 6.332], [1.398, 7.324, 1.431], [2.099, 8.759, 6.671], [7.784, 3.072, 0.775], [8.633, 3.959, 8.165], [0.657, 9.844, 0.952], [4.153, 4.582, 1.643], [4.023, 6.674, 3.23], [4.13, 8.742, 4.799], [6.617, 5.528, 2.591], [6.184, 2.434, 8.186], [2.991, 1.444, 7.663], [5.965, 7.976, 0.207], [6.166, 5.162, 9.235], [3.654, 8.997, 1.819], [3.122, 9.092, 9.387], [4.153, 2.862, 9.797], [3.935, 3.616, 7.013]], "O": [[1.669, 7.131, 4.479], [1.467, 4.873, 2.954], [7.162, 6.662, 4.915], [9.863, 2.75, 3.037], [7.214, 3.16, 3.99], [9.432, 7.831, 6.015], [8.202, 6.284, 0.39], [1.401, 4.068, 7.156], [5.229, 1.31, 5.249], [0.971, 6.59, 7.688], [8.443, 8.37, 1.977], [3.0, 5.518, 8.987], [7.419, 7.213, 7.86], [0.332, 3.988, 0.698], [2.105, 2.387, 5.121], [9.144, 6.491, 3.201], [4.883, 2.16, 2.54], [9.622, 2.346, 6.097], [8.023, 0.246, 9.806], [4.668, 9.474, 7.268], [4.882, 4.323, 4.331], [5.639, 0.455, 0.555], [7.919, 0.77, 2.383], [6.763, 9.19, 5.782], [9.875, 1.843, 9.144], [0.011, 9.145, 8.323], [6.118, 8.507, 2.88], [2.301, 2.564, 1.905], [6.451, 4.624, 6.462], [0.257, 0.23, 3.999]], "Si": [[5.248, 9.721, 5.741], [3.871, 2.894, 1.511], [4.946, 5.322, 2.904], [0.615, 8.128, 7.214], [3.112, 9.68, 7.759], [9.206, 3.237, 9.649], [2.918, 7.709, 5.518], [2.539, 2.731, 6.616], [2.308, 5.63, 7.566], [4.613, 9.047, 0.352], [6.872, 4.006, 7.979], [9.64, 3.848, 6.691], [4.478, 8.303, 3.168], [1.068, 3.574, 2.131], [2.099, 8.816, 0.93], [9.67, 0.27, 9.537], [4.407, 2.443, 8.2], [6.859, 6.843, 9.298]]}}, "run_times": ["a learned potential's quench at 7 K/ps in LAMMPS, 4 melts to a run, 4 runs (398 to 401 atoms): 6,037 to 6,148 s each on 4 vCPUs (AMD EPYC).", "a learned potential's quench of 6 small cells in LAMMPS (82 atoms): 255 s on 4 vCPUs (AMD EPYC).", "r²SCAN relaxation, 6 runs (77 to 82 atoms): 12 to 40 s each on 16 vCPUs (AMD EPYC, Intel Xeon).", "r²SCAN single point, 6 runs (77 to 82 atoms): 5 to 12 s each on 16 vCPUs (AMD EPYC, Intel Xeon).", "HSE06 single point, 6 runs (77 to 82 atoms): 11 to 30 s each on 16 vCPUs (AMD EPYC, Intel Xeon)."]}